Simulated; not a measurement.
{"property": "how strain changes a point defect's energies", "host": "crystalline InGaZnO4 with Ga and Zn ordered", "formula": "InGaZnO4", "defect": "Mn on a site of Ga", "symbol": "Mn_Ga", "method": "Plane-wave PAW DFT, in a supercell of 168 sites with one k-point away from Γ, Gaussian smearing of 0.01 eV and no symmetry, at 0 K and without vibrations, dispersion or spin–orbit coupling. Each charge starts from its own lowest site, structure and spin, which a search of many sites, rebonded shapes and random moves had found in r²SCAN and HSE06, without strain. HSE06 relaxed the atoms to 0.005 eV/Å without strain, and to 0.01 at each strain of the series. DD-r²SCAN and r²SCAN each moved the atoms again, without strain. Each method has its own lattice and elastic constants, and its cutoff's middle is 510 eV in HSE06, 570 eV in DD-r²SCAN and 570 eV in r²SCAN. DD-r²SCAN is a dielectric-dependent global hybrid on r²SCAN, whose 24.7% of exact exchange is the inverse of r²SCAN's optical permittivity. Each relaxed cell was searched for lower electronic states, with an open shell's net spin held. A strained one starts from the unstrained structure and magnetic order, so another form may come lower under strain. Dipoles come from the stress less the perfect supercell's, averaged over the defect's own symmetry. Charged formation energies have Kumagai and Oba's correction, with r²SCAN's static permittivity and its slope in the strain. Their dipoles take the band edge's own slope, in place of the program's estimated offset.", "known_error": "Against measurements, and as a share of their mean size, HSE06 missed the volumes of 12 dopants in Si, Ge, GaAs and diamond by 20% on average, the pressure shifts of 16 levels in Si, Ge, GaAs and InP by 19%, and the traceless dipoles of 6 defects in Si and diamond by 26%, with every clear sign right. Most of those levels' shifts are largely the band's own. No other host was checked, and so no oxide or nitride.", "definitions": "Strain and stress are positive in tension. The conventional cell's a lies along x and its b in the plane of x and y, and tensors are listed as xx, yy, zz, yz, xz and xy. The elastic dipole is minus the formation energy's slope in the strain, with the atoms' chemical potentials fixed. The relaxation volume is that energy's slope in the pressure, where 1 Å³ is 6.24 meV/GPa. It's the crystal's change of volume at a fixed number of sites. An atom's listed neighbours are only its nearest, and may leave out bonds that are over about a tenth longer. A charged defect's values depend on where its electrons go, and have the Fermi level tied to the valence band's top unless they name the conduction band. Where a strain splits either edge, dipoles and slopes take its mean, while the series takes the highest valence state and the lowest conduction one. Under biaxial strain the crystal is a film on the named plane with a free face, and under uniaxial stress a bar along the named direction with free sides, both by linear elasticity. The values hold only for the printed form and its copies under the host's symmetry. Any form on an unlike site or along an unlike bond wasn't strained, though it can lie close in energy and have slopes of the other sign.", "notes": ["By the search it can also take the charge +2, at which it wasn't strained.", "All the methods share a supercell and k-point that needn't have the host's symmetry. Where an unpaired electron has nearly equal orbitals to choose from, that can pick one or turn the dipole."], "host_crystal": {"space_group": "P2/m", "a_b_c_Å": {"HSE06": [5.751, 3.292, 8.862], "DD-r²SCAN": [5.718, 3.272, 8.774], "r²SCAN": [5.758, 3.296, 8.828]}, "β_in_HSE06_degrees": 103.1, "volume_per_atom_Å3": {"HSE06": 11.67, "DD-r²SCAN": 11.42, "r²SCAN": 11.65}, "bulk_modulus_GPa": {"HSE06": 171, "DD-r²SCAN": 189, "r²SCAN": 176}, "elastic_constants_in_HSE06_GPa": {"C11": 278, "C12": 146, "C13": 133, "C15": 8, "C22": 283, "C23": 132, "C25": -10, "C33": 206, "C35": 2, "C44": 73, "C46": -11, "C55": 71, "C66": 66}, "band_gap_eV": {"HSE06": 3.03, "DD-r²SCAN": 4.2, "r²SCAN": 1.79}, "gap_under_pressure_meV_per_GPa": {"HSE06": 23.1, "DD-r²SCAN": 23.0, "r²SCAN": 19.7}, "dipole_to_add_per_unit_charge_for_the_conduction_band_in_HSE06_eV": [6.1, 8.3, 1.0, 0.0, 0.0, 0.0]}, "states": [{"charge": 1, "net_spin_μB": 3, "structure_in_HSE06": {"point_group_within_0.04_Å": "m", "in_words": "One Mn has 4 O at 1.77 to 1.86 Å and 1 O at 2.02 Å, and lies on a site of Ga, which in the perfect crystal has 5 neighbours at a mean 1.95 Å. The largest moments, in μB, are 2.81 on Mn.", "nearest_atoms_Å": ["Mn 0.00 0.00 0.00", "O -1.76 0.01 -0.14", "O 0.77 1.67 -0.14", "O 0.01 0.00 1.86", "O 0.78 -1.67 -0.13", "O -0.05 0.00 -2.02"]}, "Bader_charges_and_volumes_in_HSE06": "Mn +2.01 e and 7.7 Å³; the perfect host's Ga +1.99 e and 8.0 Å³; the perfect host's In +1.98 e and 11.6 Å³; the perfect host's O -1.33 e and 13.1 Å³; the perfect host's Zn +1.35 e and 9.8 Å³", "elastic_dipole_eV": {"HSE06": [-2.0, 0.7, 1.5, 0.0, 0.1, 0.0], "DD-r²SCAN": [-1.8, 1.0, 2.0, 0.0, 0.0, 0.0], "r²SCAN": [-1.6, 1.2, 2.2, 0.0, -0.2, 0.0]}, "relaxation_volume_Å3": {"HSE06": 0.5, "DD-r²SCAN": 0.6, "r²SCAN": 0.9}, "relaxation_volume_with_the_Fermi_level_at_the_conduction_band_Å3": {"HSE06": 4.1, "DD-r²SCAN": 4.3, "r²SCAN": 4.0}, "slopes_of_the_formation_energy": {"meV_per_%_of_biaxial_strain": {"(0 0 1)": {"HSE06": 32, "DD-r²SCAN": 33, "r²SCAN": 32}}, "meV_per_%_of_strain_under_uniaxial_stress": {"[1 0 0]": {"HSE06": 29, "DD-r²SCAN": 30, "r²SCAN": 29}}}}, {"charge": 0, "net_spin_μB": 4, "structure_in_HSE06": {"point_group_within_0.04_Å": "m", "in_words": "One Mn has 5 O at 1.90 to 1.97 Å, and lies on a site of Ga, which in the perfect crystal has 5 neighbours at a mean 1.95 Å. The largest moments, in μB, are 3.67 on Mn.", "nearest_atoms_Å": ["Mn 0.00 0.00 0.00", "O -0.02 0.00 1.90", "O -0.03 0.00 -1.97", "O -1.95 0.01 -0.27", "O 0.93 1.73 -0.15", "O 0.93 -1.73 -0.15"]}, "Bader_charges_and_volumes_in_HSE06": "Mn +1.84 e and 8.9 Å³", "elastic_dipole_eV": {"HSE06": [2.2, 3.2, -2.0, 0.0, -0.1, 0.0], "DD-r²SCAN": [2.6, 3.7, -1.7, 0.0, -0.1, 0.0], "r²SCAN": [2.1, 3.1, -1.7, 0.0, -0.1, 0.0]}, "relaxation_volume_Å3": {"HSE06": 0.3, "DD-r²SCAN": 0.7, "r²SCAN": 0.5}, "slopes_of_the_formation_energy": {"meV_per_%_of_biaxial_strain": {"(0 0 1)": {"HSE06": -80, "DD-r²SCAN": -84, "r²SCAN": -73}}, "meV_per_%_of_strain_under_uniaxial_stress": {"[1 0 0]": {"HSE06": -21, "DD-r²SCAN": -21, "r²SCAN": -17}}}}, {"charge": -1, "net_spin_μB": 5, "structure_in_HSE06": {"point_group_within_0.04_Å": "m", "in_words": "One Mn has 4 O at 2.06 to 2.08 Å and 1 O at 2.28 Å, and lies on a site of Ga, which in the perfect crystal has 5 neighbours at a mean 1.95 Å. The largest moments, in μB, are 4.54 on Mn.", "nearest_atoms_Å": ["Mn 0.00 0.00 0.00", "O -2.02 0.00 -0.41", "O 0.97 1.80 -0.28", "O 0.97 -1.80 -0.28", "O -0.01 0.00 2.08", "O -0.05 0.00 -2.28"]}, "Bader_charges_and_volumes_in_HSE06": "Mn +1.50 e and 10.9 Å³", "elastic_dipole_eV": {"HSE06": [6.0, 9.7, 3.3, 0.0, 0.8, 0.0], "DD-r²SCAN": [6.6, 10.3, 3.7, 0.0, 0.9, 0.0], "r²SCAN": [5.1, 8.6, 2.3, 0.0, 1.0, 0.0]}, "relaxation_volume_Å3": {"HSE06": 5.1, "DD-r²SCAN": 5.2, "r²SCAN": 4.3}, "relaxation_volume_with_the_Fermi_level_at_the_conduction_band_Å3": {"HSE06": 1.4, "DD-r²SCAN": 1.5, "r²SCAN": 1.1}, "slopes_of_the_formation_energy": {"meV_per_%_of_biaxial_strain": {"(0 0 1)": {"HSE06": -115, "DD-r²SCAN": -125, "r²SCAN": -109}}, "meV_per_%_of_strain_under_uniaxial_stress": {"[1 0 0]": {"HSE06": -14, "DD-r²SCAN": -14, "r²SCAN": -11}}}}], "levels": [{"transition": "(+1/0)", "above_the_valence_band_eV": {"HSE06": 1.07, "DD-r²SCAN": 1.4, "r²SCAN": 0.71}, "growth_of_its_distance_from_the_valence_band_meV_per_GPa": {"HSE06": -1, "DD-r²SCAN": 0, "r²SCAN": -2}, "growth_of_its_distance_from_the_conduction_band_meV_per_GPa": {"HSE06": 24, "DD-r²SCAN": 23, "r²SCAN": 22}}, {"transition": "(0/-1)", "notes": ["In r²SCAN it lies outside the gap."], "above_the_valence_band_eV": {"HSE06": 2.88, "DD-r²SCAN": 3.35, "r²SCAN": 2.33}, "growth_of_its_distance_from_the_valence_band_meV_per_GPa": {"HSE06": 30, "DD-r²SCAN": 28, "r²SCAN": 24}, "growth_of_its_distance_from_the_conduction_band_meV_per_GPa": {"HSE06": -7, "DD-r²SCAN": -5, "r²SCAN": -4}}], "agreement_of_the_methods": "Each of the defect's volumes and slopes has 3 methods. Of the 13 that aren't close to zero, they agree on every sign, and their range is a median 18% of the largest size. They agree on the order of the charges' volumes.", "series_in_HSE06": {"hydrostatic_pressure": {"volume_change_%": [-1.5, 0.0, 1.5], "pressure_GPa": [2.68, 0.0, -2.45], "band_gap_eV": [3.092, 3.032, 2.974], "charge_+1": {"change_in_formation_energy_meV": [7, 0, -7], "the_same_at_the_conduction_band_meV": [66, 0, -66], "mean_distance_from_Mn_to_its_4_nearest_O_Å": [1.821, 1.827, 1.833]}, "charge_0": {"change_in_formation_energy_meV": [4, 0, -5], "mean_distance_from_Mn_to_its_5_nearest_O_Å": [1.948, 1.957, 1.967]}, "charge_-1": {"change_in_formation_energy_meV": [80, 0, -82], "mean_distance_from_Mn_to_its_5_nearest_O_Å": [2.099, 2.112, 2.125]}, "(+1/0)_above_the_valence_band_eV": [1.063, 1.066, 1.068], "(0/-1)_above_the_valence_band_eV": [2.955, 2.878, 2.801]}, "biaxial_strain_on_(0 0 1)": {"strain_%": [-2.0, -1.0, 0.0, 1.0, 2.0], "stress_GPa": [-5.47, -2.64, 0.0, 2.47, 4.77], "volume_change_per_unit_strain": 0.71, "band_gap_eV": [3.303, 3.166, 3.032, 2.904, 2.783], "rise_of_the_valence_top_beyond_its_mean_slope_meV": [0, 0, 0, -1, -5], "charge_+1": {"change_in_formation_energy_meV": [-63, -31, 0, 26, 45], "the_same_at_the_conduction_band_meV": [207, 103, 0, -102, -204], "mean_distance_from_Mn_to_its_4_nearest_O_Å": [1.817, 1.822, 1.827, 1.833, 1.837]}, "charge_0": {"change_in_formation_energy_meV": [172, 83, 0, -76, -144], "mean_distance_from_Mn_to_its_5_nearest_O_Å": [1.949, 1.954, 1.957, 1.961, 1.964]}, "charge_-1": {"change_in_formation_energy_meV": [248, 121, 0, -112, -216], "mean_distance_from_Mn_to_its_5_nearest_O_Å": [2.11, 2.111, 2.112, 2.113, 2.115]}, "(+1/0)_above_the_valence_band_eV": [1.301, 1.18, 1.066, 0.964, 0.877], "(0/-1)_above_the_valence_band_eV": [2.955, 2.916, 2.878, 2.842, 2.806], "notes": ["At +2%, (0/-1) lies in the conduction band, so the charge -1 isn't stable in the gap there, though the supercell holds it."]}, "uniaxial_stress_along_[1 0 0]": {"strain_%": [-1.0, 0.0, 1.0], "stress_GPa": [-1.73, 0.0, 1.7], "volume_change_per_unit_strain": 0.24, "band_gap_eV": [3.063, 3.032, 3.002], "charge_+1": {"change_in_formation_energy_meV": [-30, 0, 26], "the_same_at_the_conduction_band_meV": [1, 0, -4], "mean_distance_from_Mn_to_its_4_nearest_O_Å": [1.826, 1.827, 1.829]}, "charge_0": {"change_in_formation_energy_meV": [20, 0, -22], "mean_distance_from_Mn_to_its_5_nearest_O_Å": [1.956, 1.957, 1.958]}, "charge_-1": {"change_in_formation_energy_meV": [14, 0, -15], "mean_distance_from_Mn_to_its_5_nearest_O_Å": [2.111, 2.112, 2.112]}, "(+1/0)_above_the_valence_band_eV": [1.116, 1.066, 1.018], "(0/-1)_above_the_valence_band_eV": [2.873, 2.878, 2.885]}}, "run_times": ["HSE06 relaxation and search for lower states of the perfect supercell, in the DFT code (168 atoms): 39 s on one H100.", "HSE06 relaxation and search for lower states, in the DFT code, 2 runs (168 atoms): 37 s each on one H100.", "HSE06 relaxations and searches for lower states under strain of the perfect supercell, in the DFT code, 3 runs (168 atoms): 62 to 110 s each on one H200.", "HSE06 relaxations and searches for lower states under strain, in the DFT code, 2 runs (168 atoms): 214 to 224 s each on one H200.", "HSE06 relaxation and search for lower states, in the DFT code (168 atoms): 34 s on one H200.", "HSE06 relaxations and searches for lower states under strain, in the DFT code (168 atoms): 238 s on one H100.", "DD-r²SCAN relaxation and search for lower states of the perfect supercell, in the DFT code (168 atoms): 48 s on one H200.", "DD-r²SCAN relaxation and search for lower states, in the DFT code (168 atoms): 49 s on one H200.", "DD-r²SCAN relaxation and search for lower states, in the DFT code, 2 runs (168 atoms): 45 to 54 s each on one H100.", "r²SCAN relaxation and search for lower states of the perfect supercell, in the DFT code (168 atoms): 88 s on 16 vCPUs (AMD EPYC).", "r²SCAN relaxation and search for lower states, in the DFT code, 3 runs (168 atoms): 159 to 233 s each on 16 vCPUs (AMD EPYC)."]}